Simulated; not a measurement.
{"title": "Electromigration barriers: the Si interstitial in HfSi", "crystal": {"formula": "HfSi", "structure": "FeB type", "space group": "Pnma (62)", "r²SCAN conventional cell's edges in Å, and its angles": [6.868, 3.771, 5.226, 90.0, 90.0, 90.0]}, "method": "Plane-wave PAW DFT in our DFT code, in a periodic cell of 96 sites, at the perfect crystal's lattice at 0 K, with no spin–orbit coupling or zero-point energy. The learned potential PET-MAD proposed the starting structures, and gives none of the values. Structures and vibrations are r²SCAN's, without spin, with 0.25 eV of Gaussian smearing and k-points about 0.25 Å⁻¹ apart. Energies are single points on an interpolated mesh that is three times as fine, extrapolated from 0.15 eV of smearing to none, each with a search for lower electronic and magnetic states at 0.41 Å⁻¹. PBEsol and RPBE take those structures, scaled to their own volumes of the crystal. The smooth cutoff's middle is 360 eV in r²SCAN and 360 eV in the others. Each energy is corrected to zero pressure, by r²SCAN's stress and bulk modulus.", "lab_check": "This method missed its lab check. The main method differed from the measured values of 12 energies of vacancies' formation and migration by 12% on average; 5 elements' activation energies of self-diffusion by 3% on average; 5 elements' diffusion coefficients at high temperatures by a factor of 6.9 on average (all too low); 7 tracers' activation energies in compounds by 27% on average (5 too high); and 4 tracers' diffusion coefficients in compounds by a factor of 110 on average (all too low). Those are in Al, Co, Cu, Mo, MoSi2, Ni2Si, Ni3Al, NiAl, TiAl and W, and we found no firm value for Ru, Rh or Ir. Only the compounds' tracers were outside our limits. Compounds were taken as exactly stoichiometric, though a slight excess of one element can move their energies by more than these misses.", "our_tests": "In r²SCAN, in five or six crystals of high symmetry, cells of over twice the size moved 24 single defects' formation energies by 2% on average (0.13 eV at most), and 10 vacancies' barriers by 2% (0.08 eV). One of those cells' 9 searches for an interstitial missed its lowest form, by 0.2 eV. Denser k-points moved such energies by under 1% on average, and prefactors by up to threefold. A second search, on another potential, repeated 20 of 20 defects' barriers, and VASP's single points differed on 13 by under 1% on average (0.04 eV at most). A search can still miss a lower form or route. ", "about": "As this defect travels it carries 1 Si atom with it. A migration barrier is the highest saddle of the lowest route found on which the defect advances without end, over the lowest form that has the same atoms, which needn't lie on that route. How much it carries depends on its number too, so the activation energy adds its formation energy, with atoms taken from or given to the bulk. That is an effective energy at 300 °C, with the chemical potentials that the bulk's single defects set at the exact composition. Rates are from classical harmonic transition-state theory, with the forms in equilibrium with each other, and are poor for barriers under about 0.15 eV. All methods use r²SCAN's vibrations of all the free atoms, in which any mode under 1.0 THz counts as that, but for a saddle's unstable one. Diffusion is that of a walk on the listed hops. A hop with no prefactor of its own takes that of r²SCAN's limiting one, and a form with no vibrations of its own takes the entropy of r²SCAN's lowest. The walk's count of parallel paths can be threefold off. The temperatures stand for a working chip, an accelerated test and the hottest step in making its wiring, at zero pressure. The current's force isn't calculated here. Lengths are in Å, volumes in Å³, charges in e and moments in μB. Bader charges are rough, and are left out where the program found their basins unstable.", "search": {"about": "The potential tried the extra atom's hops, alone and in exchange with a neighbour. The defect could have at most two further misplaced atoms or empty sites, within about 5 Å. It sought no saddle over 7 eV. r²SCAN screened the likely hops by single points, and refined the lowest routes by climbing-image elastic bands.", "on the potential": {"forms": 1, "elastic bands": 33}, "in r²SCAN": {"single points": 4, "relaxations": 1, "elastic bands": 2}}, "effective formation energy of its lowest form, eV": {"r²SCAN": 4.86, "PBEsol": 4.53, "RPBE": 4.44, "spread": "0.42 eV, or 9% of their mean size"}, "supercell": [[6.8676, 0.0, 10.4524], [6.8676, 0.0, -10.4524], [6.8676, 11.3133, 0.0]], "perfect crystal, in r²SCAN": {"Si": {"mean Bader charge": -1.38, "mean Bader volume": 19.35}, "Hf": {"mean Bader charge": 1.38, "mean Bader volume": 14.5}}, "forms, with energies over each method's lowest": [{"form": 1, "energy, eV": {"r²SCAN": 0.0, "PBEsol": 0.0, "RPBE": 0.0}, "in r²SCAN": {"parts": [{"part": "Si interstitial", "neighbours": {"Hf": "2 at 2.41, 2 at 2.45", "Si": "2 at 2.45, 1 at 2.49, 1 at 2.51"}, "Bader charge": -0.98, "Bader volume": 14.9}], "structure": {"elements, in order": "Si49Hf48", "positions": [[3.6698, 0.9428, 4.6173], [3.0819, 2.8777, 0.7222], [6.5581, 2.8046, 1.8801], [7.1512, 0.9428, -7.1021], [10.6918, 0.9428, -0.7374], [9.9904, 2.8415, -4.461], [6.5778, 2.8279, 7.1016], [7.132, 0.9427, -1.8425], [10.6018, 0.9428, 4.5015], [10.1037, 2.8885, 0.7222], [13.4459, 2.837, 1.8938], [7.1613, 0.9428, 3.3543], [3.7384, 0.9429, -0.7033], [10.0148, 2.8287, 5.9483], [6.5722, 2.8407, -3.3367], [7.1827, 0.9428, 8.5603], [10.615, 4.7223, -0.7416], [10.0036, 6.5939, -4.5058], [13.4425, 6.5898, -3.3548], [7.207, 4.7511, -1.916], [10.5954, 4.7161, 4.4951], [9.9942, 6.5849, 0.7356], [13.4403, 6.6281, 1.8884], [7.1588, 4.707, 3.3407], [3.6443, 4.7895, -0.7293], [10.0036, 6.605, 5.9467], [6.5749, 6.609, -3.3548], [14.0429, 4.7172, -1.9034], [10.5898, 8.4842, 4.4995], [9.9494, 10.3211, 0.7222], [13.4257, 10.3942, 1.8802], [14.0177, 8.4686, -7.1154], [10.5898, 4.7147, -5.9529], [16.8619, 6.614, 0.7356], [6.5727, 6.5708, 1.8884], [14.0177, 4.7303, 3.3371], [17.4826, 8.4766, -0.7416], [16.858, 10.3573, -4.4611], [13.4454, 10.371, 7.1016], [14.0747, 8.4478, -1.916], [10.5954, 8.4829, -5.9573], [16.9714, 10.3103, 0.7223], [13.4459, 10.3619, -8.5586], [14.0264, 8.4918, 3.3407], [10.5119, 8.4093, -0.7293], [10.0148, 10.3702, -4.5042], [13.4399, 10.3582, -3.3368], [7.1753, 8.4817, -1.9034], [6.0032, 0.9427, 0.3804], [9.0622, 2.8461, -7.1538], [5.6454, 2.813, 4.5578], [1.1961, 0.9428, 0.6515], [11.5193, 0.9428, -3.2626], [9.1122, 2.8123, -1.9343], [12.5716, 2.8462, -0.6608], [8.0548, 0.9428, -4.5507], [11.5252, 0.9428, 1.9609], [9.1019, 2.8227, 3.2463], [5.6605, 2.8331, -5.8799], [8.3968, 0.9427, 0.6625], [4.6457, 0.9428, -3.2569], [9.1089, 2.8272, 8.4921], [5.5891, 3.0974, -0.7209], [8.0816, 0.9428, 5.883], [11.515, 4.7181, -3.2745], [9.1002, 6.5801, -1.9766], [12.5333, 6.5998, -0.6625], [8.0658, 4.7218, -4.5828], [11.5237, 4.7471, 1.9646], [9.0914, 6.5952, 3.2703], [12.5239, 6.6083, 4.5673], [8.09, 4.7114, 0.6524], [11.5024, 4.73, 7.1807], [15.9679, 6.6188, -1.9766], [5.6657, 6.5991, -0.6625], [8.0763, 4.7107, 5.8772], [11.4826, 8.4872, 1.9594], [9.0622, 10.3528, 3.2987], [12.5131, 10.3858, 4.5579], [8.0424, 8.4554, 0.6564], [4.615, 4.7116, 1.9594], [9.0914, 6.6037, -7.1822], [12.5239, 6.5905, -5.8851], [14.9101, 4.7434, 0.6565], [11.515, 8.4808, 7.1779], [15.9799, 10.3865, -1.9343], [19.4392, 10.3526, -0.6608], [14.9334, 8.4771, -4.5828], [11.5237, 8.4518, -8.4878], [15.9695, 10.3762, 3.2463], [12.5281, 10.3658, -5.8799], [14.9576, 8.4876, 0.6523], [11.5024, 8.4689, -3.2717], [9.1089, 10.3717, -1.9603], [12.4566, 10.1014, -0.7209], [14.9439, 8.4882, 5.8772], [4.3392, 0.9428, 2.1245]]}}}], "hops, with energies likewise": [{"hop": 1, "from form": 1, "to form": 1, "moves": ["Si goes 2.58 Å along about ⟨201⟩, from off the sites to Si's site", "Si goes 2.57 Å along about ⟨102⟩, from Si's site to off the sites"], "saddle, eV": {"r²SCAN": 1.11, "PBEsol": 1.09, "RPBE": 0.96}, "r²SCAN Vineyard prefactor from form 1, THz": 2.5}, {"hop": 2, "from form": 1, "to form": 1, "moves": ["Si goes 2.67 Å"], "saddle, eV": {"r²SCAN": 1.66, "PBEsol": 1.7, "RPBE": 1.53}, "r²SCAN Vineyard prefactor from form 1, THz": 9.9}], "directions": {"along a": {"the hops in one period of r²SCAN's route, each in some orientation and sense": [1, 1], "limiting hop": {"r²SCAN": 1, "PBEsol": 1, "RPBE": 1}, "migration barrier, eV": {"r²SCAN": 1.11, "PBEsol": 1.09, "RPBE": 0.96, "spread": "0.16 eV, or 15% of their mean size"}, "activation energy, with its formation, eV": {"r²SCAN": 5.97, "PBEsol": 5.62, "RPBE": 5.4, "spread": "0.58 eV, or 10% of their mean size"}, "r²SCAN migration volume": 5.1, "rates": {"r²SCAN unstable mode, i THz": 2.3, "r²SCAN Vineyard prefactor from form 1, in the fixed cell, THz": 2.5, "prefactor with thermal expansion, as used, THz": 11.0, "log10 of the passages over one such saddle each way, per second, over the number of defects in the lowest form": {"100 °C": {"r²SCAN": -2.0, "PBEsol": -1.7, "RPBE": 0.1, "spread": 2.1}, "300 °C": {"r²SCAN": 3.3, "PBEsol": 3.5, "RPBE": 4.6, "spread": 1.3}, "400 °C": {"r²SCAN": 4.7, "PBEsol": 4.9, "RPBE": 5.9, "spread": 1.2}}}, "log10 of the defect's own diffusion coefficient at 300 °C, in cm²/s": {"r²SCAN": -11.7, "PBEsol": -11.5, "RPBE": -10.3}, "limiting saddle, in r²SCAN": {"moving atoms": [{"element": "Si", "off the straight line": 0.35, "neighbours": {"Si": "1 at 2.33, 1 at 2.56, 2 at 2.79", "Hf": "2 at 2.44, 1 at 2.59, 1 at 2.65"}, "Bader charge": -0.83, "Bader volume": 16.4}, {"element": "Si", "off the straight line": 0.54, "neighbours": {"Si": "1 at 2.33, 1 at 2.39, 2 at 2.94", "Hf": "2 at 2.39, 1 at 2.58, 1 at 2.64"}, "Bader charge": -0.95, "Bader volume": 16.5}], "structure": {"elements, in order": "Si49Hf48", "positions": [[3.72, 0.9428, 4.5113], [3.1868, 2.8308, 0.649], [6.5892, 2.8521, 1.9265], [7.182, 0.9428, -7.1039], [10.5934, 0.9427, -0.7256], [9.9905, 2.8234, -4.4956], [6.5579, 2.8479, 7.113], [7.077, 0.9427, -1.8143], [10.6023, 0.9428, 4.5161], [9.9996, 2.8177, 0.7367], [13.456, 2.8263, 1.88], [7.1785, 0.9428, 3.3803], [2.6965, 0.9429, -1.5482], [10.0318, 2.8635, 5.9474], [6.5765, 2.8701, -3.3135], [7.2, 0.9428, 8.5595], [10.5912, 4.6944, -0.7237], [10.0045, 6.5952, -4.5139], [13.4297, 6.5892, -3.3804], [7.2446, 4.7999, -1.9476], [10.6067, 4.7197, 4.488], [10.0144, 6.5751, 0.7429], [13.4435, 6.5933, 1.8929], [7.1696, 4.7205, 3.3499], [3.7403, 4.7918, -0.6829], [10.0045, 6.6037, 5.9385], [6.5621, 6.6097, -3.3804], [13.9238, 4.7889, -1.8908], [10.5925, 8.4873, 4.5005], [10.0545, 10.3681, 0.649], [13.4568, 10.3468, 1.9266], [14.036, 8.4903, -7.1206], [10.5925, 4.7116, -5.952], [16.882, 6.6237, 0.7428], [6.5758, 6.6055, 1.8929], [14.036, 4.7086, 3.3319], [17.4588, 8.5044, -0.7237], [16.8582, 10.3756, -4.4956], [13.4256, 10.351, 7.113], [14.1122, 8.399, -1.9476], [10.6067, 8.4791, -5.9643], [16.8672, 10.3812, 0.7367], [13.456, 10.3725, -8.5725], [14.0373, 8.4784, 3.35], [10.608, 8.4069, -0.6829], [10.0318, 10.3355, -4.505], [13.4441, 10.3288, -3.3135], [7.0562, 8.4099, -1.8908], [4.8235, 0.9426, -0.5968], [9.1184, 2.8298, -7.2097], [5.6618, 2.8306, 4.5839], [1.2185, 0.9428, 0.6426], [11.5015, 0.9428, -3.2639], [9.075, 2.8142, -1.9452], [12.5327, 2.8275, -0.6577], [8.0391, 0.9428, -4.5402], [11.514, 0.9428, 1.9644], [9.1059, 2.8313, 3.2808], [5.676, 2.8302, -5.877], [8.0374, 0.9428, 0.6728], [4.6427, 0.9429, -3.2399], [9.0321, 3.2261, 8.4317], [5.7981, 3.177, -0.6058], [8.1078, 0.9429, 5.937], [11.4814, 4.7199, -3.2753], [9.1233, 6.6049, -1.9649], [12.5243, 6.5965, -0.6441], [8.0761, 4.7216, -4.5937], [11.513, 4.6999, 1.957], [9.0983, 6.6028, 3.2703], [12.525, 6.5982, 4.5547], [8.0984, 4.743, 0.6606], [11.5287, 4.7602, 7.1875], [15.991, 6.5939, -1.9649], [5.6567, 6.6023, -0.6441], [8.0544, 4.7317, 5.8639], [11.499, 8.466, 1.9807], [9.1184, 10.369, 3.2427], [12.5294, 10.3683, 4.584], [8.0769, 8.4623, 0.6518], [4.6313, 4.7328, 1.9807], [9.0983, 6.5961, -7.1822], [12.525, 6.6006, -5.8978], [14.9445, 4.7365, 0.6518], [11.4814, 8.4791, 7.1772], [15.9426, 10.3846, -1.9452], [19.4003, 10.3713, -0.6577], [14.9438, 8.4773, -4.5937], [11.5129, 8.4989, -8.4955], [15.9735, 10.3676, 3.2809], [12.5436, 10.3687, -5.877], [14.966, 8.4558, 0.6606], [11.5287, 8.4386, -3.2649], [9.0321, 9.9728, -2.0207], [12.6658, 10.0217, -0.6057], [14.922, 8.4673, 5.864], [4.6624, 0.9428, 1.9896]]}}}, "along b": {"the hops in one period of r²SCAN's route, each in some orientation and sense": [2, 2], "limiting hop": {"r²SCAN": 2, "PBEsol": 2, "RPBE": 2}, "migration barrier, eV": {"r²SCAN": 1.66, "PBEsol": 1.7, "RPBE": 1.53, "spread": "0.17 eV, or 10% of their mean size"}, "activation energy, with its formation, eV": {"r²SCAN": 6.52, "PBEsol": 6.24, "RPBE": 5.97, "spread": "0.55 eV, or 9% of their mean size"}, "r²SCAN migration volume": 6.0, "rates": {"r²SCAN unstable mode, i THz": 3.6, "r²SCAN Vineyard prefactor from form 1, in the fixed cell, THz": 9.9, "prefactor with thermal expansion, as used, THz": 57.0, "log10 of the passages over one such saddle each way, per second, over the number of defects in the lowest form": {"100 °C": {"r²SCAN": -8.6, "PBEsol": -9.2, "RPBE": -6.9, "spread": 2.3}, "300 °C": {"r²SCAN": -0.8, "PBEsol": -1.2, "RPBE": 0.3, "spread": 1.5}, "400 °C": {"r²SCAN": 1.3, "PBEsol": 1.0, "RPBE": 2.3, "spread": 1.3}}}, "log10 of the defect's own diffusion coefficient at 300 °C, in cm²/s": {"r²SCAN": -16.3, "PBEsol": -16.6, "RPBE": -15.1}, "limiting saddle, in r²SCAN": {"moving atoms": [{"element": "Si", "off the straight line": 0.0, "neighbours": {"Hf": "2 at 2.29", "Si": "2 at 2.30"}, "Bader charge": -0.72, "Bader volume": 16.3}], "structure": {"elements, in order": "Si49Hf48", "positions": [[3.7465, 0.9358, 4.479], [3.1478, 2.8146, 0.7237], [6.5796, 2.8566, 1.9405], [7.174, 0.9433, -7.1285], [10.6399, 0.9733, -0.6903], [9.9931, 2.8201, -4.4853], [6.577, 2.8382, 7.1202], [7.0839, 0.938, -2.0878], [10.6029, 0.9613, 4.502], [10.2061, 2.9744, 0.74], [13.4754, 2.8608, 1.8847], [7.2105, 0.9866, 3.4737], [3.6458, 0.9306, -0.7725], [10.0152, 2.8465, 5.9663], [6.55, 2.8489, -3.3773], [7.1524, 0.9469, 8.578], [10.6179, 4.7395, -0.7531], [9.9734, 6.5635, -4.521], [13.4429, 6.5881, -3.365], [7.1277, 4.6687, -1.8641], [10.6294, 4.7498, 4.5209], [9.9849, 6.5738, 0.7532], [13.4751, 6.6446, 1.8641], [7.1599, 4.7252, 3.365], [3.7379, 4.6974, -0.7165], [10.0173, 6.6115, 5.9592], [6.5479, 6.5867, -3.3352], [14.0381, 4.7359, -1.8859], [10.6097, 8.4932, 4.4853], [9.9629, 10.34, 0.6903], [13.5189, 10.3753, 2.0879], [14.0258, 8.4752, -7.1202], [10.5856, 4.7018, -5.9592], [16.8649, 6.6158, 0.7165], [6.5647, 6.5775, 1.8859], [14.0549, 4.7266, 3.3353], [17.455, 8.4986, -0.7237], [16.8563, 10.3775, -4.479], [13.4288, 10.37, 7.1285], [14.0233, 8.4567, -1.9405], [10.5876, 8.4668, -5.9663], [16.9571, 10.3827, 0.7725], [13.4504, 10.3664, -8.578], [14.0528, 8.4644, 3.3774], [10.3967, 8.3389, -0.74], [9.9998, 10.352, -4.502], [13.3923, 10.3266, -3.4737], [7.1274, 8.4525, -1.8847], [6.8674, 0.0, 0.0001], [9.1119, 2.8147, -7.1908], [5.6534, 2.8402, 4.5979], [1.2012, 0.9485, 0.6534], [11.5016, 0.9522, -3.2556], [9.0952, 2.8198, -1.9253], [12.5797, 2.8568, -0.6623], [8.0636, 0.943, -4.6062], [11.5767, 0.9768, 1.9762], [9.1555, 2.9066, 3.326], [5.6714, 2.8427, -5.9041], [8.4813, 1.2069, 1.0817], [4.609, 0.9431, -3.3128], [9.0883, 2.8464, 8.4958], [5.678, 2.7455, -0.6412], [8.0993, 0.9491, 5.9474], [11.5035, 4.7111, -3.2819], [9.0336, 6.5183, -1.9856], [12.5144, 6.6263, -0.6709], [8.0563, 4.7013, -4.5704], [11.5692, 4.7951, 1.9856], [9.0994, 6.6022, 3.2819], [12.5464, 6.612, 4.5704], [8.0884, 4.6871, 0.6709], [11.4981, 4.7167, 7.1974], [15.97, 6.6052, -1.9594], [5.6483, 6.5797, -0.6518], [8.0864, 4.7242, 5.8925], [11.5076, 8.4936, 1.9253], [9.1012, 10.3612, 3.2556], [12.5392, 10.3703, 4.6062], [8.0231, 8.4566, 0.6624], [4.6329, 4.7081, 1.9593], [9.1047, 6.5966, -7.1974], [12.5164, 6.5891, -5.8925], [14.9545, 4.7336, 0.6518], [11.4909, 8.4986, 7.1908], [15.9095, 10.4167, -1.8935], [19.4016, 10.3648, -0.6534], [14.9494, 8.4731, -4.5979], [11.5146, 8.4669, -8.4958], [15.9938, 10.3702, 3.3128], [12.5035, 10.3642, -5.9474], [14.9249, 8.5678, 0.6412], [11.4473, 8.4067, -3.3261], [9.026, 10.3365, -1.9762], [12.1215, 10.1064, -1.082], [14.9314, 8.4706, 5.9041], [4.6933, 0.8966, 1.8935]]}}}, "along c": {"the hops in one period of r²SCAN's route, each in some orientation and sense": [2, 1, 2, 1], "limiting hop": {"r²SCAN": 2, "PBEsol": 2, "RPBE": 2}, "energies and rates": "the same as along b", "log10 of the defect's own diffusion coefficient at 300 °C, in cm²/s": {"r²SCAN": -16.0, "PBEsol": -16.4, "RPBE": -14.9}}}, "for reference, copper's vacancy, calculated alike": {"migration barrier, eV": {"r²SCAN": 0.81, "PBEsol": 0.82, "RPBE": 0.69}, "activation energy, with its formation, eV": {"r²SCAN": 1.96, "PBEsol": 2.07, "RPBE": 1.68}}, "run_times": ["r²SCAN relaxation of the crystal, and its stresses in each functional, in our DFT code (8 atoms): 178 s on 16 vCPUs (Intel Xeon).", "r²SCAN relaxation in our DFT code (96 atoms): 19 s on 16 vCPUs (AMD EPYC).", "r²SCAN single point, with a search for lower electronic states, in our DFT code (96 atoms): 290 s on 16 vCPUs (AMD EPYC).", "PBEsol single point, with a search for lower electronic states, in our DFT code (96 atoms): 175 s on 16 vCPUs (AMD EPYC).", "RPBE single point, with a search for lower electronic states, in our DFT code (96 atoms): 189 s on 16 vCPUs (AMD EPYC).", "r²SCAN vibrations in our DFT code, 5 runs (96 to 97 atoms): 20 to 377 s each on one H200.", "search for forms and paths on a learned potential (97 atoms): 593 s on 16 vCPUs (AMD EPYC).", "r²SCAN single points on proposed structures in our DFT code (97 atoms): 119 s on 16 vCPUs (AMD EPYC).", "r²SCAN relaxation in our DFT code (97 atoms): 10 s on one H200.", "r²SCAN climbing-image elastic band in our DFT code, 2 runs (97 atoms): 28 to 33 s each on one H200.", "r²SCAN single point, with a search for lower electronic states, in our DFT code, 3 runs (97 atoms): 18 to 24 s each on one H200.", "PBEsol single point, with a search for lower electronic states, in our DFT code, 3 runs (97 atoms): 14 to 16 s each on one H200.", "RPBE single point, with a search for lower electronic states, in our DFT code, 3 runs (97 atoms): 14 to 17 s each on one H200."]}